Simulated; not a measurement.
{"series": "Light impurities in VSi₂, at Si vacancies", "what_changes": "the guest", "about": "These values are gathered from the members' own records, and the series may have further members that aren't given here. A pair of members is compared in the methods that have both. The methods disagree on it if two put it in opposite orders, each by more than any stated margin, and it's otherwise too close to tell if one is within that margin. Signs are counted likewise. A percentage is null where the mean size is within the margin. Agreement between methods doesn't show that they're right.", "quantities": [{"quantity": "the static solution energy from the guest's element, with the removed atom going to its own pure element, in eV", "methods_and_checks": ["Calculated in VASP, in an ideal crystal, at r²SCAN's structures, which began from learned potentials' searches. The other methods are single points. We found no sound measurement for this sort of guest and host, so these values are unchecked."], "members": [{"member": "H", "note": "The guest's element is taken as H₂ gas.", "r²SCAN": 2.14, "r²SCAN+rVV10": 2.21, "PBEsol": 2.23, "RPBE": 2.16}, {"member": "He", "note": "The guest's element is taken as He gas.", "r²SCAN": 4.23, "r²SCAN+rVV10": 4.32, "PBEsol": 4.4, "RPBE": 4.15}, {"member": "B", "note": "The guest's element is taken as α-rhombohedral B.", "r²SCAN": 1.3, "r²SCAN+rVV10": 1.32, "PBEsol": 1.42, "RPBE": 1.29}, {"member": "C", "note": "The guest's element is taken as diamond, which is not its standard state.", "r²SCAN": 3.22, "r²SCAN+rVV10": 3.25, "PBEsol": 3.33, "RPBE": 3.12}, {"member": "N", "note": "The guest's element is taken as N₂ gas.", "r²SCAN": 2.57, "r²SCAN+rVV10": 2.53, "PBEsol": 2.58, "RPBE": 2.83}, {"member": "O", "note": "The guest's element is taken as O₂ gas.", "r²SCAN": 0.4, "r²SCAN+rVV10": 0.39, "PBEsol": 0.67, "RPBE": 0.8}, {"member": "F", "note": "The guest's element is taken as F₂ gas.", "r²SCAN": 0.51, "r²SCAN+rVV10": 0.52, "PBEsol": 0.9, "RPBE": 0.89}, {"member": "P", "note": "The guest's element is taken as P₂ gas, which is not its standard state.", "r²SCAN": -1.04, "r²SCAN+rVV10": -1.22, "PBEsol": -1.27, "RPBE": -0.68}, {"member": "S", "note": "The guest's element is taken as S₂ gas, which is not its standard state.", "r²SCAN": 0.2, "r²SCAN+rVV10": 0.03, "PBEsol": -0.13, "RPBE": 0.51}, {"member": "Cl", "note": "The guest's element is taken as Cl₂ gas.", "r²SCAN": 2.82, "r²SCAN+rVV10": 2.67, "PBEsol": 2.64, "RPBE": 3.12}, {"member": "Ar", "note": "The guest's element is taken as Ar gas. In the lowest interstitial at least one of the host's atoms has left its own site, which may take a high barrier. The values assume that such an atom stays near, though it may go off altogether and leave the guest with a vacancy. Its own record lists a doubt.", "r²SCAN": 8.51, "r²SCAN+rVV10": 8.4, "PBEsol": 8.2, "RPBE": 8.58}, {"member": "Br", "note": "The guest's element is taken as Br₂ gas, which is not its standard state. In the lowest interstitial at least one of the host's atoms has left its own site, which may take a high barrier. The values assume that such an atom stays near, though it may go off altogether and leave the guest with a vacancy. By the quicker settings, the guest in the undisturbed crystal lies about 1.9 eV higher, and would have a higher solution energy, a stronger binding to vacancies and perhaps a lower barrier, by up to that much. Its own record lists a doubt.", "r²SCAN": 3.52, "r²SCAN+rVV10": 3.34, "PBEsol": 3.13, "RPBE": 3.72}], "agreement": {"margin": 0.03, "all methods": {"on_each_member's_sign": {"agree": 11, "disagree": 1}, "on_each_pair's_order": {"agree": 64, "disagree": 1, "too_close_to_tell": 1}}, "r²SCAN+rVV10 against r²SCAN": {"on_each_member's_sign": {"agree": 11, "disagree": 0, "too_close_to_tell": 1}, "on_each_pair's_order": {"agree": 66, "disagree": 0}, "mean_difference": -0.0517, "mean_absolute_difference_as_percent_of_the_mean_size": 3.5, "mean_absolute_difference_in_changes_between_members_as_percent_of_their_mean_size": 4.3}, "PBEsol against r²SCAN": {"on_each_member's_sign": {"agree": 11, "disagree": 1}, "on_each_pair's_order": {"agree": 65, "disagree": 1}, "mean_difference": -0.0233, "mean_absolute_difference_as_percent_of_the_mean_size": 8.5, "mean_absolute_difference_in_changes_between_members_as_percent_of_their_mean_size": 11.0}, "RPBE against r²SCAN": {"on_each_member's_sign": {"agree": 12, "disagree": 0}, "on_each_pair's_order": {"agree": 65, "disagree": 0, "too_close_to_tell": 1}, "mean_difference": 0.176, "mean_absolute_difference_as_percent_of_the_mean_size": 8.2, "mean_absolute_difference_in_changes_between_members_as_percent_of_their_mean_size": 7.9}}}, {"quantity": "the static binding energy of an interstitial guest to the vacancy, positive where they attract, in eV", "methods_and_checks": ["Calculated in VASP, in an ideal crystal, at r²SCAN's structures, which began from learned potentials' searches. The other methods are single points. We found no sound measurement for this sort of guest and host, so these values are unchecked."], "members": [{"member": "H", "r²SCAN": 1.01, "r²SCAN+rVV10": 1.03, "PBEsol": 1.01, "RPBE": 0.93}, {"member": "He", "r²SCAN": 3.22, "r²SCAN+rVV10": 3.24, "PBEsol": 3.04, "RPBE": 3.11}, {"member": "B", "r²SCAN": 2.24, "r²SCAN+rVV10": 2.35, "PBEsol": 2.45, "RPBE": 2.11}, {"member": "C", "r²SCAN": 1.74, "r²SCAN+rVV10": 1.84, "PBEsol": 1.94, "RPBE": 1.7}, {"member": "N", "r²SCAN": 1.41, "r²SCAN+rVV10": 1.46, "PBEsol": 1.55, "RPBE": 1.36}, {"member": "O", "r²SCAN": 1.99, "r²SCAN+rVV10": 2.03, "PBEsol": 1.97, "RPBE": 1.86}, {"member": "F", "r²SCAN": 3.1, "r²SCAN+rVV10": 3.16, "PBEsol": 3.11, "RPBE": 2.95}, {"member": "P", "r²SCAN": 6.34, "r²SCAN+rVV10": 6.48, "PBEsol": 6.53, "RPBE": 5.98}, {"member": "S", "r²SCAN": 6.78, "r²SCAN+rVV10": 6.91, "PBEsol": 6.92, "RPBE": 6.41}, {"member": "Cl", "r²SCAN": 6.75, "r²SCAN+rVV10": 6.87, "PBEsol": 6.55, "RPBE": 6.07}, {"member": "Ar", "note": "In the lowest interstitial at least one of the host's atoms has left its own site, which may take a high barrier. The values assume that such an atom stays near, though it may go off altogether and leave the guest with a vacancy. Its own record lists a doubt.", "r²SCAN": 6.5, "r²SCAN+rVV10": 6.62, "PBEsol": 6.4, "RPBE": 5.97}, {"member": "Br", "note": "In the lowest interstitial at least one of the host's atoms has left its own site, which may take a high barrier. The values assume that such an atom stays near, though it may go off altogether and leave the guest with a vacancy. By the quicker settings, the guest in the undisturbed crystal lies about 1.9 eV higher, and would have a higher solution energy, a stronger binding to vacancies and perhaps a lower barrier, by up to that much. Its own record lists a doubt.", "r²SCAN": 6.72, "r²SCAN+rVV10": 6.87, "PBEsol": 6.93, "RPBE": 6.28}], "agreement": {"margin": 0.03, "all methods": {"on_each_member's_sign": {"agree": 12, "disagree": 0}, "on_each_pair's_order": {"agree": 59, "disagree": 2, "too_close_to_tell": 5}}, "r²SCAN+rVV10 against r²SCAN": {"on_each_member's_sign": {"agree": 12, "disagree": 0}, "on_each_pair's_order": {"agree": 64, "disagree": 0, "too_close_to_tell": 2}, "mean_difference": 0.0883, "mean_absolute_difference_as_percent_of_the_mean_size": 2.2, "mean_absolute_difference_in_changes_between_members_as_percent_of_their_mean_size": 2.0}, "PBEsol against r²SCAN": {"on_each_member's_sign": {"agree": 12, "disagree": 0}, "on_each_pair's_order": {"agree": 59, "disagree": 2, "too_close_to_tell": 5}, "mean_difference": 0.05, "mean_absolute_difference_as_percent_of_the_mean_size": 3.3, "mean_absolute_difference_in_changes_between_members_as_percent_of_their_mean_size": 6.5}, "RPBE against r²SCAN": {"on_each_member's_sign": {"agree": 12, "disagree": 0}, "on_each_pair's_order": {"agree": 63, "disagree": 0, "too_close_to_tell": 3}, "mean_difference": -0.256, "mean_absolute_difference_as_percent_of_the_mean_size": 6.4, "mean_absolute_difference_in_changes_between_members_as_percent_of_their_mean_size": 8.8}}}]}